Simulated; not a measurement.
{"property": "nucleation of a metal on a surface: a small cluster, flat against heaped", "metal": "Mg", "atoms": 3, "substrate": "monolayer 1T-HfS₂", "series": ["Mg clusters on monolayer 1T-HfS₂, by the number of atoms", "Clusters of 3 atoms on monolayer 1T-HfS₂, by the metal", "Clusters of 3 Mg atoms, by the substrate"], "slab": "It's one free-standing layer. Its cell has 48 atoms.", "method": "Plane-wave PAW DFT, with a dipole correction, a 2×2 k-mesh and 0.03 eV of Gaussian smearing, from which the energies are extrapolated to none. r²SCAN+rVV10 (cutoff 450 eV) chose the structures. PBEsol (420 eV) and rev-vdW-DF2 (420 eV) relaxed those again wherever they give a value, with no wider search. Each of these has its own lattice constant. In the DFT code each final energy had a search for lower electronic states with collinear spins, which doesn't try every magnetic order. There is no spin–orbit, zero-point or thermal term, and no vibrations were calculated. The free atom is in each method's lowest state, which needn't be the real atom's.", "search": "The learned potentials PET-MAD-S v1.6.0 and PET-OMat-S v1.0.0 (with D3) and a third one relaxed 390 random, grown and altered starts, and any that split or came within 4.3 Å of its periodic image was dropped. r²SCAN+rVV10 at 450 eV on a 1×1 k-mesh shifted off Γ began to relax 16 of their low structures, and went on with 8, of which 2 had the full settings. A potential also chose some of the relaxations' steps, but every structure here ends on DFT's own forces (at most 0.06 eV/Å, or 0.08 in the other relaxed methods).", "definitions": "A cluster is heaped if an atom sits on top of others, or stands over 1.2 Å above one and clearly further from the slab, so an upright one counts. Any other is called flat, and can be tilted, puckered or even three-dimensional. Either may be a saddle. One under which a bond of the slab has parted counts apart, as reacted. Reactions, alloying and defects weren't searched for. But for their difference, the energies are of the lower of flat and heaped, and a positive binding is a gain.", "known_errors": "This method missed our own marks against measurements. In r²SCAN+rVV10, dimers' binding on metals had a median error of 47% (0.09 eV; always guessing the measured median gives 34%), too strong in 6 of 14, with the right sign in 10 of 11 changes over 0.1 eV. Lone atoms' binding, nearly all on metals, had a median error of 26% (0.53 eV; always guessing the measured median gives 15%), too strong in 21 of 26, with the right sign in 48 of 62 changes over 0.1 eV. Whether the flat cluster of six is the lower gave the observed wetting in 50 of 59 pairs, and wrongly said 'wets' in 9 and 'does not wet' in 0, while guessing that metals alone are wetted gets 50. No nitride, silica or passivated face was among these. A search of twice the effort from another seed, on 25 random pairs of this sort, ended over 0.1 eV lower for 8 of 129 structures and as much higher for 1 (by at most 1.2 eV, or 11% of that one's binding against free atoms). It found 6 forms that the first hadn't, and missed 3. With a denser mesh (and a metal one layer thicker) or a wider sheet, the binding per atom of 12 clusters of four against free atoms moved by at most 0.09 eV (2%). Heaped less flat moved by at most 0.11 eV (10% of its mean size), but for one case whose new search missed the lowest heap, by 2.0 eV.", "doubts": ["Some of these results are doubtful; see the notes after them."], "energies_eV": {"heaped less flat, for the whole cluster (positive if flat is lower)": {"r²SCAN+rVV10": 0.0, "PBEsol": 0.17, "rev-vdW-DF2": -0.12}, "binding per atom, against lone adatoms": {"r²SCAN+rVV10": -0.15, "PBEsol": -0.23, "rev-vdW-DF2": -0.14}, "binding of the last atom, against a lone adatom": {"r²SCAN+rVV10": -0.11, "PBEsol": -0.18, "rev-vdW-DF2": -0.1}, "energy per atom over the bulk metal": {"r²SCAN+rVV10": 0.45, "PBEsol": 0.2, "rev-vdW-DF2": 0.17}, "binding per atom, against free atoms": {"r²SCAN+rVV10": 1.37, "PBEsol": 1.52, "rev-vdW-DF2": 1.2}}, "agreement_on_the_sign": {"heaped less flat, for the whole cluster (positive if flat is lower)": "the methods disagree", "binding per atom, against lone adatoms": "all 3 methods agree"}, "structures_in_r²SCAN+rVV10": {"surface_cell_ang": [[14.53, 0.0], [7.27, 12.59]], "flat": {"shape": "planar", "raised_atoms": 0, "distances_between_neighbours_ang": [3.21, 3.21, 3.21], "each_atom's_nearest_in_the_slab_ang": ["S 2.48, S 2.48, S 2.54", "S 2.48, S 2.48, S 2.54", "S 2.48, S 2.48, S 2.55"], "heights_over_the_clean_slab's_highest_atom_but_H_ang": [1.37, 1.37, 1.37], "largest_move_of_a_slab_atom_but_H_ang": 0.37, "atoms'_Hirshfeld_moments_muB": [0.0, 0.0, 0.0], "moment_of_the_cell_muB": 0.0, "work_function_eV": 3.91, "binding_within_the_cluster_lifted_off_and_frozen_eV": 0.62, "binding_of_that_frozen_cluster_to_the_slab_eV": 3.49, "distance_to_its_periodic_image_ang": 11.3, "atoms_from_its_middle_ang": ["Mg 1.61 -0.93 0.00", "Mg 0.00 1.86 0.00", "Mg -1.61 -0.93 0.00"], "nearest_slab_atoms_ang": ["S 0.00 -2.07 -1.51", "S -1.80 1.04 -1.51", "S 1.80 1.04 -1.51", "S 0.00 4.05 -1.28", "S 3.51 -2.03 -1.28", "S -3.51 -2.03 -1.28"]}, "heaped": {"shape": "planar", "raised_atoms": 1, "distances_between_neighbours_ang": [2.94, 2.96], "each_atom's_nearest_in_the_slab_ang": ["S 2.55, S 2.58, S 2.60", "S 3.27", "S 2.53, S 2.54, S 2.60"], "heights_over_the_clean_slab's_highest_atom_but_H_ang": [1.53, 2.77, 1.53], "largest_move_of_a_slab_atom_but_H_ang": 0.3, "atoms'_Hirshfeld_moments_muB": [0.0, 0.0, 0.0], "moment_of_the_cell_muB": 0.0, "work_function_eV": 4.23, "binding_within_the_cluster_lifted_off_and_frozen_eV": 0.14, "binding_of_that_frozen_cluster_to_the_slab_eV": 3.97, "distance_to_its_periodic_image_ang": 9.3, "atoms_from_its_middle_ang": ["Mg -1.75 2.03 -0.41", "Mg 0.03 0.02 0.83", "Mg 1.72 -2.05 -0.41"], "nearest_slab_atoms_ang": ["S 3.53 -3.09 -1.85", "S -0.03 -3.06 -1.95", "S -0.09 3.12 -2.01", "S -1.83 0.06 -2.08", "S -3.57 3.10 -1.92", "S 1.71 0.02 -1.98", "Hf -1.85 2.12 -3.68"]}}, "lone_adatom": {"binding_against_the_free_atom_eV": {"r²SCAN+rVV10": 1.52, "PBEsol": 1.75, "rev-vdW-DF2": 1.34}, "in_r²SCAN+rVV10": {"each_atom's_nearest_in_the_slab_ang": ["S 2.35, S 2.35, S 2.35"], "heights_over_the_clean_slab's_highest_atom_but_H_ang": [1.08], "largest_move_of_a_slab_atom_but_H_ang": 0.15, "bader_charge_e": 1.68, "atoms'_Hirshfeld_moments_muB": [0.0], "moment_of_the_cell_muB": 0.0, "work_function_eV": 4.32}}, "free_atom's_unpaired_electrons": {"r²SCAN+rVV10": 0.0, "PBEsol": 0.0, "rev-vdW-DF2": 0.0, "HSE06+D3(BJ)": 0.0}, "bulk_metal_cohesive_energy_eV": {"r²SCAN+rVV10": 1.82, "PBEsol": 1.72, "rev-vdW-DF2": 1.37}, "clean_slab_in_r²SCAN+rVV10": {"band_edges_from_the_vacuum_on_a_3x3_mesh_through_Gamma_eV": [-6.71, -5.08]}, "other_runs": "Those of the lone adatom, the clean slab and the other references are in this pair's record of two atoms, and each smaller cluster's in its own.", "notes_on_the_results": {"doubts": ["The program questioned the state or energy of the lone adatom in HSE06+D3(BJ) (excitonic_instability), the flat cluster of 2 in r²SCAN+rVV10 (uncompensated_moments), the flat cluster of 2 in HSE06+D3(BJ) (excitonic_instability) and the heaped cluster of 2 in HSE06+D3(BJ) (excitonic_instability)."]}, "run_times": ["relaxations with a learned potential, and not DFT, 4 runs (51 atoms): 1 to 15 s each on one shared H100.", "search for a cluster's structures on the learned potential PET-MAD-S v1.6.0 (51 atoms): 215 s on 8 vCPUs (AMD EPYC).", "search for a cluster's structures on the learned potential PET-OMat-S v1.0.0 (51 atoms): 229 s on 8 vCPUs (AMD EPYC).", "r²SCAN+rVV10 points of a first look at a cluster, in the DFT code, 6 runs (51 atoms): 12 to 13 s each on one H100.", "r²SCAN+rVV10 points of a first look at a cluster (first steps chosen on PET-OMat-S v1.0.0, corrected to them), in the DFT code, 5 runs (51 atoms): 17 to 19 s each on one H100.", "r²SCAN+rVV10 points of a first look at a cluster (first steps chosen on PET-MAD-S v1.6.0, corrected to them), in the DFT code, 5 runs (51 atoms): 18 to 26 s each on one H100.", "r²SCAN+rVV10 points that relax a cluster (first steps chosen on PET-MAD-S v1.6.0, corrected to them), in the DFT code, 2 runs (51 atoms): 17 to 22 s each on one H100.", "r²SCAN+rVV10 points that relax a cluster (first steps chosen on PET-OMat-S v1.0.0, corrected to them), in the DFT code, 2 runs (51 atoms): 13 to 16 s each on one H100.", "r²SCAN+rVV10 points that relax a cluster, in the DFT code, 2 runs (51 atoms): 9 to 10 s each on one H100.", "r²SCAN+rVV10 points that relax a cluster, with the search for lower states (first steps chosen on PET-MAD-S v1.6.0, corrected to them), in the DFT code, 2 runs (51 atoms): 35 to 38 s each on one H100.", "PBEsol points that relax a cluster, with the search for lower states (first steps chosen on PET-MAD-S v1.6.0, corrected to them), in the DFT code, 2 runs (51 atoms): 31 to 49 s each on one H100.", "rev-vdW-DF2 points that relax a cluster, with the search for lower states (first steps chosen on PET-MAD-S v1.6.0, corrected to them), in the DFT code, 2 runs (51 atoms): 23 to 29 s each on one H100.", "r²SCAN+rVV10 single points of a cluster lifted off its slab, with the search for lower states, in the DFT code, 2 runs (3 atoms): 9 to 12 s each on one H100."]}